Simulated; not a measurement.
{"formula": "KAc(NH2)4", "space_group": "C2/c", "property": "band gap", "method": {"name": "HSE06, without phonons or spin–orbit coupling, but for the values that name the coupling", "program": "dft", "known_error": "In our tests on 150 semiconductors to which it gave 1 to 4 eV, HSE06 missed the measured gap by 0.3 eV on average, and was up to about 1 eV too narrow in ionic ones."}, "notes": ["The change that spin–orbit coupling makes to the gap is from HSE06 made self-consistent with it.", "Coordinates of k are in the reciprocal axes of the conventional cell."], "values": {"band_gap_eV": 3.75, "gap_type": "indirect", "valence_top_at": "zone-boundary point k = (0, 1, 0)", "conduction_bottom_at": "Γ", "least_direct_gap_eV": 3.79, "least_direct_gap_at": "Γ", "band_gap_with_spin_orbit_eV": 3.71, "least_direct_gap_with_spin_orbit_eV": 3.74}, "structure": {"cell": {"a": 7.516, "b": 17.43, "c": 6.501, "beta": 122.41}, "sites": [["K", "4e", 0, 0.1943, 0.25], ["Ac", "4e", 0, 0.4283, 0.25], ["N", "8f", 0.2343, 0.3244, 0.2289], ["N", "8f", 0.2264, 0.4491, 0.7259], ["H", "8f", 0.1125, 0.1691, 0.7201], ["H", "8f", 0.1259, 0.0279, 0.1894], ["H", "8f", 0.1677, 0.2999, 0.0602], ["H", "8f", 0.2298, 0.4144, 0.8549]], "relaxed_in": "r²SCAN", "starting_structure": "a guess, made by putting other elements into another crystal's structure, and relaxing or resizing it with learned potentials"}, "ground_state": {"method": "r²SCAN", "program": "dft", "energy_above_hull_meV_per_atom": 0, "band_gap_eV": 2.86, "band_gap_with_spin_orbit_eV": 2.83, "magnetic_order": "none"}, "run_times": {"this_property": ["HSE06 single point with band energies, 2 runs (28 atoms): 36 s (12 k-points, bands at 1 k-point) and 56 s (24 k-points, bands at 2 k-points) on 16 vCPUs (Intel Xeon).", "HSE06+SOC single point with band energies (28 atoms, 12 k-points, bands at 1 k-point): 7.0 min on 32 vCPUs (Intel Xeon).", "Together these used 4.1 vCPU-hours."]}}